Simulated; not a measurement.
{"material": "F-43m TiNiSn(110) on C2/m BaBiO₃(10-1)", "family": "junctions of semiconductors and insulators", "design": {"substrate": "BaBiO3", "film": "TiNiSn", "fit": 1}, "method": "One abrupt interface between two stoichiometric slabs in vacuum, at 0 K, with the film strained to the substrate. Indices are on the axes of each space group's standard setting. Each crystal was relaxed beforehand in r²SCAN+rVV10 in VASP. The learned potential PET-MAD ranked its faces and endings, and with D3 chose the arrangement, and but for magnetic metals and some other magnets set the film's thinning and inner displacements and each slab's far face, which DFT holds as they are. r²SCAN+rVV10 in our DFT code (PAW, 480 eV, dipole correction) relaxed up to 6 Å on each side of the interface, and the same atoms of each slab alone, for up to three pairs of endings. The values are those of the pair with the highest work of separation less the cost of its two cuts, which is the potential's less what the bare slabs gain in DFT. Band edges are those of the unstrained bulk crystals in HSE06, plus any spin–orbit shift from r²SCAN in VASP, lined up by the atoms' potentials in each slab's middle, and followed to the interface along any field there.", "check_against_measurements": {"summary": "The valence offsets were compared with published measurements on 103 pairs, whatever face was measured, and the conduction offsets on 40, many of them derived from measured gaps. They were 0.91 and 0.93 eV off (root mean square). Half of the valence offsets were within 0.38 eV, but 19 missed by over 1 eV, and the worst by 3.9 eV. Sorted afterwards, those with a face that is said to be made neutral by a partly filled plane, or with a warning of a field, did no better than predicting no change, and those with a gap of over 6 eV were about 1.2 eV off. The work and the dipole are unchecked. About a fifth of the library was added after this comparison: most of its magnets, ordered alloys and semimetals, every crystal of over 24 atoms, and those with Pr, Nd or a noble gas.", "properties": {"valence offset": {"bar": "missed, with a mean error in a change of 0.92 eV, against a bar of 0.35 and 1.76 for predicting no change", "least_change_taken_as_resolved": "0.95 eV"}, "conduction offset": {"bar": "missed, with a mean error in a change of 0.70 eV, against a bar of 0.35 and 1.42 for predicting no change", "least_change_taken_as_resolved": "0.95 eV"}}}, "known_limit": "Our DFT code often warns that a k-mesh, which is shifted off Γ, lacks the crystal's symmetry. For 107 bulk crystals with that warning, the HSE06 gaps were within 0.1 eV of VASP's. Its effect on the slabs is untested.", "warnings": ["Spin–orbit coupling may close or invert BaBiO₃'s gap, which these edges don't allow for, so they may be out by a few tenths of an eV.", "Nothing tests how far the two crystals would react in time, or whether this interface could be grown. Other faces, endings or oxygen contents can give very different values."], "caution": "Some of these results are doubtful; see the notes after them.", "substrate": {"formula": "BaBiO3", "space_group": "C2/m", "lattice_lengths_A": [10.615, 6.133, 6.196], "face": "(10-1)", "cells_in_the_ending": 1, "outer_planes_before_relaxing": "O₂, O at 1.2 Å, Ba₂Bi₂ at 1.6 Å, O at 2.1 Å (the cut goes through a plane of O₄, and leaves it partly filled, with O₂)", "on_the_relaxed_bare_face": "each element's outermost atom lies at a depth of 0.0 Å for O, 0.8 Å for Bi and 1.0 Å for Ba", "hse06_gap_eV": 0.59, "r2scan_rvv10_gap_without_spin_orbit_coupling_eV": 0.24, "spin_orbit_coupling_included": true, "bare_ionisation_energy_eV": 5.19, "bare_electron_affinity_eV": 4.6}, "film": {"formula": "TiNiSn", "space_group": "F-43m", "lattice_lengths_A": [5.893, 5.893, 5.893], "face": "(110)", "cells_in_the_ending": 1, "outer_planes_before_relaxing": "TiNiSn, TiNiSn at 2.1 Å", "on_the_relaxed_bare_face": "each element's outermost atom lies at a depth of 0.0 Å for Sn, 0.2 Å for Ti and 0.2 Å for Ni", "note": "The lattice lengths are the unstrained crystal's, and the bare levels the strained film's.", "hse06_gap_eV": 0.6, "r2scan_rvv10_gap_without_spin_orbit_coupling_eV": 0.54, "spin_orbit_coupling_included": true, "bare_ionisation_energy_eV": 4.85, "bare_electron_affinity_eV": 4.25}, "fit": "2 cells of TiNiSn(110) on 1 of BaBiO₃(10-1), with [001] along [010], in 53.1 Å² and 146 atoms; the film is strained by +4.1% and +3.9% in the plane and −2.9% along its normal", "values": {"valence_offset_eV": 0.15, "conduction_offset_eV": 0.16, "work_of_separation_J_per_m2": 3.54, "shortest_distance_across_A": 1.73, "interface_dipole_eV": -0.19, "alignment": "staggered (type II), with the lower conduction edge in BaBiO₃ and the higher valence edge in TiNiSn"}, "standard_errors": {"work_of_separation_J_per_m2": 0.01, "valence_offset_eV": 0.1, "conduction_offset_eV": 0.1, "interface_dipole_eV": 0.15, "shortest_distance_across_A": 0.02}, "definitions": {"valence_offset_eV": "The film's valence edge less the substrate's.", "conduction_offset_eV": "The film's conduction edge less the substrate's.", "work_of_separation_J_per_m2": "The energy to part the interface into two relaxed slabs, with the film still strained.", "shortest_distance_across_A": "The shortest distance between an atom of the substrate and one of the film.", "interface_dipole_eV": "How far joining raises the film's levels against the substrate's, from where a common vacuum level puts them.", "standard_errors": "Rough allowances for tied endings, a field in a slab, charge in r²SCAN's bands or a semimetal's gap on the k-mesh. They aren't statistical, and leave out the method's own error."}, "search": ["the learned potential PET-MAD, with D3's dispersion, relaxed 30 placings of 2 pairs of endings, and has a work of separation of 3.60 J/m² for this one", "BaBiO₃ ends, before relaxing and in one cell of its face, in O₂, O at 1.2 Å, Ba₂Bi₂ at 1.6 Å, O at 2.1 Å (the cut goes through a plane of O₄, and leaves it partly filled, with O₂)", "TiNiSn ends, before relaxing and in one cell of its face, in TiNiSn, TiNiSn at 2.1 Å"], "other_endings": ["in the same DFT with BaBiO₃ ending in another arrangement of the same planes, which ranks 0.10 J/m² behind: valence offset −0.06 eV, conduction offset −0.05 eV, dipole −0.49 eV and work of separation 3.51 J/m², with a bare ionisation energy of 5.28 eV for BaBiO₃ and Ti–O nearest across (its joined cell's furthest atom, of O, moved 4.98 Å; less sure, for states deep in a bare slab's gap, a rearranged joined cell and the start of a reaction or of mixing)", "another pair of endings ties with the first, in this ranking or in the potential's alone, so its values could have come first"], "bonding": "shortest distance across 1.73 Å (Ti–O, the film's atom first); contacts within 1.17 times their covalent radii and 0.7 Å of both atoms' shortest: Ti–O 7.5 per nm² at 1.73–1.97 Å, Ni–O 3.8 per nm² at 2.03–2.04 Å", "structure": {"cell_A": [[6.133, 0.0, 0.0], [0.0, 8.656, 0.0], [0.0, 0.0, 60.48]], "symbols": "O O O Ba Bi Bi Ba O O O O O O Ba Bi Bi Ba O O O O O O Ba Bi Bi Ba O O O O O O Ba Bi Bi Ba O O O O O O Ba Bi Bi Ba O O O O O O Ba Bi Bi Ba O O O O O O Ba Bi Bi Ba O O O O O O Ba Bi Bi Ba O O O Ti Ni Sn Ti Ni Sn Ti Ni Sn Ti Ni Sn Ti Ni Sn Ti Ni Sn Ti Ni Sn Ti Ni Sn Ti Ni Sn Ti Ni Sn Ti Ni Sn Ti Ni Sn Ti Ni Sn Ti Ni Sn Ti Ni Sn Ti Ni Sn Ti Ni Sn Ti Ni Sn Ti Ni Sn Ti Ni Sn Ti Ni Sn Ti Ni Sn", "substrate_atoms": 80, "positions_from_the_learned_potential_A": [[5.37, 4.51, 7.12], [1.49, 0.1, 7.09], [3.31, 2.23, 8.05], [0.27, 6.61, 8.15], [3.51, 4.47, 7.93], [3.13, 0.16, 8.27], [0.28, 2.34, 8.05], [3.29, 6.72, 8.36], [2.09, 0.28, 10.05], [5.06, 0.22, 9.1], [1.38, 4.23, 9.7], [4.39, 4.36, 9.89], [0.04, 6.57, 10.85], [3.07, 2.46, 11.19], [0.06, 0.12, 11.23], [6.12, 4.49, 11.2], [3.08, 6.56, 11.21], [6.05, 2.41, 11.57], [4.65, 4.77, 12.7], [1.49, 4.77, 12.7], [4.55, 8.41, 12.83], [1.58, 8.41, 12.83], [3.07, 2.17, 13.86], [0.0, 6.59, 14.27], [3.07, 4.42, 14.31], [3.07, 0.09, 14.31], [0.0, 2.25, 14.35], [3.07, 6.67, 14.77], [1.58, 0.43, 15.79], [4.55, 0.43, 15.79], [1.49, 4.06, 15.93], [4.65, 4.06, 15.93], [0.0, 6.48, 16.96], [3.07, 2.24, 17.37], [0.0, 0.07, 17.41], [0.0, 4.4, 17.41], [3.07, 6.56, 17.45], [6.13, 2.32, 17.86], [4.65, 4.74, 18.89], [1.49, 4.74, 18.89], [4.55, 8.37, 19.03], [1.58, 8.37, 19.03], [3.07, 2.13, 20.06], [0.0, 6.55, 20.47], [3.07, 4.38, 20.51], [3.07, 0.05, 20.51], [0.0, 2.21, 20.55], [3.07, 6.63, 20.96], [1.58, 0.39, 21.99], [4.55, 0.39, 21.99], [1.49, 4.03, 22.13], [4.65, 4.03, 22.13], [0.0, 6.44, 23.16], [3.07, 2.21, 23.57], [0.0, 0.04, 23.61], [0.0, 4.36, 23.61], [3.07, 6.52, 23.65], [6.13, 2.28, 24.06], [4.65, 4.7, 25.09], [1.49, 4.7, 25.09], [4.55, 8.34, 25.22], [1.58, 8.34, 25.22], [2.76, 2.21, 26.2], [0.07, 6.52, 26.57], [3.06, 4.32, 26.67], [3.05, 0.03, 26.73], [0.06, 2.18, 26.7], [2.75, 6.52, 27.23], [1.12, 0.5, 28.53], [4.29, 0.11, 29.18], [1.41, 3.95, 28.41], [4.56, 3.8, 28.58], [5.97, 6.34, 29.34], [2.91, 2.15, 29.9], [6.08, 8.4, 30.09], [6.11, 4.3, 29.87], [3.05, 6.44, 29.7], [1.35, 1.47, 31.95], [2.55, 4.44, 31.45], [1.72, 6.99, 32.22], [1.45, 0.37, 53.16], [0.0, 2.53, 53.18], [4.71, 0.37, 53.39], [4.66, 2.53, 51.34], [3.1, 0.37, 51.33], [1.66, 2.53, 51.28], [1.6, 0.37, 49.29], [0.04, 2.53, 49.29], [4.7, 0.37, 49.31], [4.66, 2.53, 47.29], [3.11, 0.37, 47.29], [1.63, 2.53, 47.29], [1.6, 0.37, 45.27], [0.05, 2.53, 45.27], [4.7, 0.37, 45.27], [4.66, 2.53, 43.25], [3.11, 0.37, 43.25], [1.63, 2.53, 43.24], [1.6, 0.37, 41.22], [0.05, 2.53, 41.22], [4.7, 0.37, 41.22], [4.66, 2.53, 39.2], [3.11, 0.37, 39.2], [1.63, 2.53, 39.2], [1.6, 0.42, 37.18], [0.07, 2.53, 37.16], [4.7, 0.37, 37.19], [4.67, 2.47, 35.14], [3.1, 0.37, 35.17], [1.66, 2.58, 35.09], [1.71, 0.11, 33.05], [0.04, 2.38, 33.15], [4.63, 0.31, 33.1], [1.45, 4.7, 53.16], [0.0, 6.86, 53.18], [4.71, 4.7, 53.39], [4.66, 6.86, 51.34], [3.1, 4.7, 51.33], [1.66, 6.86, 51.28], [1.6, 4.7, 49.29], [0.04, 6.86, 49.29], [4.7, 4.69, 49.31], [4.66, 6.86, 47.29], [3.11, 4.69, 47.29], [1.63, 6.86, 47.29], [1.6, 4.69, 45.27], [0.05, 6.86, 45.27], [4.7, 4.69, 45.27], [4.66, 6.86, 43.25], [3.11, 4.69, 43.25], [1.63, 6.86, 43.24], [1.6, 4.69, 41.22], [0.05, 6.86, 41.22], [4.7, 4.69, 41.22], [4.66, 6.86, 39.2], [3.11, 4.69, 39.2], [1.63, 6.86, 39.2], [1.62, 4.66, 37.19], [0.01, 6.85, 37.23], [4.71, 4.68, 37.17], [4.64, 6.89, 35.16], [3.19, 4.72, 35.07], [1.65, 6.85, 35.34], [1.9, 5.15, 32.89], [0.02, 6.88, 33.31], [5.06, 4.62, 33.31]], "relaxed_positions_A": [[5.37, 4.51, 7.12], [1.49, 0.1, 7.09], [3.31, 2.23, 8.05], [0.27, 6.61, 8.15], [3.51, 4.47, 7.93], [3.13, 0.16, 8.27], [0.28, 2.34, 8.05], [3.29, 6.72, 8.36], [2.09, 0.28, 10.05], [5.06, 0.22, 9.1], [1.38, 4.23, 9.7], [4.39, 4.36, 9.89], [0.04, 6.57, 10.85], [3.07, 2.46, 11.19], [0.06, 0.12, 11.23], [6.12, 4.49, 11.2], [3.08, 6.56, 11.21], [6.05, 2.41, 11.57], [4.65, 4.77, 12.7], [1.49, 4.77, 12.7], [4.55, 8.41, 12.83], [1.58, 8.41, 12.83], [3.07, 2.17, 13.86], [0.0, 6.59, 14.27], [3.07, 4.42, 14.31], [3.07, 0.09, 14.31], [0.0, 2.25, 14.35], [3.07, 6.67, 14.77], [1.58, 0.43, 15.79], [4.55, 0.43, 15.79], [1.49, 4.06, 15.93], [4.65, 4.06, 15.93], [0.0, 6.48, 16.96], [3.07, 2.24, 17.37], [0.0, 0.07, 17.41], [0.0, 4.4, 17.41], [3.07, 6.56, 17.45], [6.13, 2.32, 17.86], [4.65, 4.74, 18.89], [1.49, 4.74, 18.89], [4.55, 8.37, 19.03], [1.58, 8.37, 19.03], [3.07, 2.13, 20.06], [0.0, 6.55, 20.47], [3.07, 4.38, 20.51], [3.07, 0.05, 20.51], [0.0, 2.21, 20.55], [3.07, 6.63, 20.96], [1.58, 0.39, 21.99], [4.55, 0.39, 21.99], [1.49, 4.03, 22.13], [4.65, 4.03, 22.13], [0.0, 6.44, 23.16], [3.07, 2.21, 23.57], [0.0, 0.04, 23.61], [0.0, 4.36, 23.61], [3.07, 6.52, 23.65], [6.13, 2.28, 24.06], [4.65, 4.7, 25.09], [1.49, 4.7, 25.09], [4.55, 8.34, 25.22], [1.58, 8.34, 25.22], [2.74, 2.21, 26.19], [0.06, 6.54, 26.58], [3.03, 4.32, 26.67], [3.03, 0.03, 26.73], [0.02, 2.2, 26.66], [2.7, 6.53, 27.24], [0.95, 0.47, 28.43], [4.18, 0.06, 29.46], [1.34, 3.94, 28.34], [4.48, 3.82, 28.63], [5.92, 6.33, 29.32], [2.81, 2.16, 29.86], [6.09, 8.37, 30.11], [6.08, 4.29, 29.85], [3.03, 6.39, 29.72], [1.46, 1.39, 31.98], [2.46, 4.41, 31.45], [1.77, 6.97, 32.31], [1.46, 0.32, 53.22], [0.01, 2.48, 53.25], [4.71, 0.32, 53.45], [4.67, 2.48, 51.4], [3.11, 0.31, 51.39], [1.66, 2.48, 51.34], [1.61, 0.32, 49.35], [0.05, 2.48, 49.35], [4.71, 0.31, 49.37], [4.67, 2.48, 47.35], [3.12, 0.31, 47.35], [1.64, 2.48, 47.35], [1.6, 0.31, 45.33], [0.05, 2.48, 45.33], [4.71, 0.31, 45.33], [4.67, 2.48, 43.31], [3.12, 0.31, 43.31], [1.64, 2.48, 43.31], [1.6, 0.31, 41.29], [0.05, 2.48, 41.29], [4.71, 0.31, 41.29], [4.67, 2.48, 39.26], [3.12, 0.31, 39.26], [1.64, 2.48, 39.26], [1.6, 0.36, 37.25], [0.07, 2.48, 37.23], [4.72, 0.32, 37.25], [4.66, 2.44, 35.18], [3.11, 0.32, 35.23], [1.67, 2.52, 35.16], [1.7, 0.08, 33.15], [0.11, 2.32, 33.19], [4.8, 0.28, 33.31], [1.46, 4.65, 53.22], [0.01, 6.81, 53.25], [4.71, 4.65, 53.45], [4.67, 6.81, 51.4], [3.11, 4.64, 51.39], [1.66, 6.81, 51.34], [1.61, 4.64, 49.35], [0.05, 6.8, 49.35], [4.71, 4.64, 49.37], [4.67, 6.81, 47.35], [3.12, 4.64, 47.35], [1.64, 6.81, 47.35], [1.6, 4.64, 45.33], [0.05, 6.8, 45.33], [4.71, 4.64, 45.33], [4.67, 6.81, 43.31], [3.12, 4.64, 43.31], [1.64, 6.81, 43.31], [1.6, 4.64, 41.29], [0.05, 6.8, 41.29], [4.71, 4.64, 41.29], [4.67, 6.81, 39.26], [3.12, 4.64, 39.26], [1.64, 6.81, 39.26], [1.62, 4.6, 37.25], [0.01, 6.79, 37.3], [4.71, 4.62, 37.23], [4.62, 6.79, 35.2], [3.2, 4.67, 35.11], [1.64, 6.79, 35.4], [1.91, 5.11, 32.94], [0.03, 6.82, 33.35], [5.12, 4.57, 33.35]], "largest_force_eV_per_A": 0.021}, "notes_on_the_results": {"warnings": ["BaBiO₃'s bare levels, and so the dipole, are those of its partly filled plane, and may be far from a real surface's. So may the line-up, where the crystals hardly bond.", "In the slab of TiNiSn, the elements' potentials have shifted from the bulk's by amounts that differ by 0.27 eV, and their mean places its edges.", "Alone, the slab of TiNiSn has states deep in its gap, as a face that isn't fully reconstructed does. Its bare levels, the dipole and the work may therefore be far from a real surface's, and so may the line-up where the crystals hardly bond.", "The joined cell has rearranged, moving an atom of O in BaBiO₃ by 3.7 Å, and another search could end elsewhere.", "The crystals have begun to react or mix, and the values include that. These atoms have lost at least half of their shortest bonds to their own crystal, and are bonded to the other: 3 O of BaBiO₃ (from Bi to Ti)."]}, "run_times": ["structure search with the learned potential PET-MAD and D3 (146 atoms): 461 s on 16 vCPUs (Intel Xeon).", "r²SCAN+rVV10 potentials and edges of a bulk crystal in our DFT code, 2 runs (3 to 10 atoms): 6 to 7 s each on 16 vCPUs (AMD EPYC, Intel Xeon).", "HSE06 band edges of a bulk crystal in our DFT code, 2 runs (3 to 10 atoms): 9 to 16 s each on 16 vCPUs (AMD EPYC, Intel Xeon).", "r²SCAN+rVV10 relaxation of a slab in our DFT code, 5 runs (66 to 146 atoms): 70 to 1,043 s each on 16 vCPUs (AMD EPYC).", "r²SCAN+rVV10 single point of a slab in our DFT code, 5 runs (66 to 146 atoms): 54 to 510 s each on 16 vCPUs (AMD EPYC, Intel Xeon)."]}